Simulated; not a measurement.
{"formula": "RaCdOTe", "space_group": "P6_3mc", "property": "effective masses", "method": {"name": "r²SCAN+rVV10 without spin–orbit coupling or phonons, as the bare bands' conductivity masses, averaged over each edge's carriers at 300 K", "program": "The DFT code and BoltzTraP2 26.3.1", "known_error": "In our tests against HSE06 with spin–orbit coupling, r²SCAN's mean masses were 8% off for the electrons of 12 semiconductors and 13% off for the holes of nine, which were mostly too light."}, "notes": ["A carrier's mass is the harmonic mean over directions.", "The distance to the next band is the least at one k-point, among the states within 0.1 eV of the edge.", "Spin–orbit coupling on its heavy atoms can change the masses markedly.", "The remaining notes are on the crystal's structure and ground state.", "Nearly all the compounds of Ra from which the hull is built are copies of like elements' compounds, so a missing competing phase is likelier than usual.", "The gap of an oxide of Zn, Cd, In or tetravalent Sn in r²SCAN+rVV10 is often half the real one.", "With spin–orbit coupling a gap in r²SCAN+rVV10 is usually too narrow, so it needn't be nearer the real one than the gap without."], "values": {"electron_mass_mₑ": 0.2, "electron_masses_by_direction_mₑ": {"in the ab plane": 0.17, "along c": 0.28}, "electron_density_of_states_mass_mₑ": 0.19, "effective_density_of_conduction_states_at_300_K_per_cm3": 2.2e+18, "conduction_bottom_at": "Γ", "distance_to_the_next_conduction_band_eV": 0.54, "hole_mass_mₑ": 0.83, "hole_masses_by_direction_mₑ": {"in the ab plane": 0.61, "along c": 3.2}, "hole_density_of_states_mass_mₑ": 1.6, "effective_density_of_valence_states_at_300_K_per_cm3": 5.1e+19, "valence_top_at": "Γ", "distance_to_the_next_valence_band_eV": 0.0}, "structure": {"cell": {"a": 4.513, "c": 13.275}, "sites": [["Ra", "2b", "1/3", "2/3", 0], ["Cd", "2a", 0, 0, 0.2083], ["O", "2a", 0, 0, 0.0487], ["Te", "2b", "1/3", "2/3", 0.2929]], "relaxed_in": "r²SCAN+rVV10", "starting_structure": "a guess, made by putting other elements into another crystal's structure, with its cell estimated from like compounds, by learned potentials and a fit to DFT's volumes"}, "ground_state": {"method": "r²SCAN+rVV10", "program": "dft", "energy_above_hull_meV_per_atom": 0, "magnetic_order": "none"}, "notes_on_the_results": {"notes": ["Two bands meet at the valence top, to within 5 meV."]}, "run_times": {"this_property": ["r²SCAN+rVV10 single point with band energies, 4 runs (8 atoms, 50 k-points): from 47 s (bands at 18 k-points) to 67 s (bands at 44 k-points) on 4 vCPUs (Intel Xeon), summing to 4.0 min.", "r²SCAN+rVV10 single point with band energies, 2 runs (8 atoms, 50 k-points, bands at 320 k-points): 23 to 74 s each on 16 vCPUs.", "BoltzTraP2, band interpolation and Boltzmann transport (8 atoms, 7 bands, 122 irreducible k-points): 18 s on 4 vCPUs (Intel Xeon).", "Together these used 43 vCPU-minutes."]}}